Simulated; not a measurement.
{"reaction": "MoBr4 + SiCl2 → Mo(SiBrCl2)Br3", "what": "Insertion in the gas: SiCl2 inserts into the Mo–Br bond.", "about": "One reaction of two uncharged molecules in the gas. The first is a precursor for atomic layer or chemical vapour deposition, a fragment of one or the product of its earlier exchanges, and the other a co-reactant, etchant, by-product or radical that it may meet. Such reactions run where doses overlap, and are only analogues of those on a surface. The reaction was listed by rule, so the same pair may react faster in another way, and its molecules may never have been made. Each is taken as a monomer, though some, such as BH3 and many of Al's, dimerise. Formulas show which atoms are joined, and no multiple bonds.", "method": {"program": "PySCF 2.15.1, in Gaussian basis sets with density fitting. Elements beyond Kr have scalar-relativistic core potentials, and lighter ones no relativity.", "search": "The learned potential OrbMol-v2 searched each molecule's shapes, conformers and spins. It sought the path from random guesses with the bonds half made, and by drawing the free molecules together, and followed each saddle down on both sides. Isomers of one complex are taken to interconvert freely.", "structures": "The lowest few forms of each molecule and the lowest path's saddles were relaxed in ωB97X-D3(BJ), in def2-TZVP with def2-SVP on C and H. So were that path's intermediates, and the reactants' complex and the deepest one where the potential binds them by over 34 kJ/mol, in one whole spin. That functional also gave the harmonic vibrations (by finite differences), the dipoles, the Mayer bond orders and the Hirshfeld charges, whose free atoms are spherical, spin-restricted Hartree–Fock ones.", "energies": "Single points on those structures in def2-TZVPD, with no counterpoise correction. ωB97M-V is the main method, and each molecule has the spin that is lowest in it. Open shells are unrestricted, and so is a singlet saddle, pair's complex or molecule with a partly filled d shell, where ωB97X-D3(BJ) finds that lower. Those states were tested for stability only in that functional, from which the others start. The d⁰ molecules of Cr, Ru and Os were tested too, unless a doubt says otherwise, but are taken as open shells only where all four functionals prefer that by 8 kJ/mol or more, since exact exchange favours it. Other singlet molecules are restricted and untested. r²SCAN has no exact exchange, and usually puts barriers too low. Spin–orbit coupling is left out, but for the levels of free O, OH and halogen atoms, which are from separate first-order PBE0 runs in our DFT code.", "thermal_terms": "Ideal gases at 1 bar, of rigid rotors with unscaled harmonic vibrations, each in one conformer. The entropy of modes under about 100 cm⁻¹ is damped by Grimme's formula. All the methods share these terms.", "rates": "Transition-state theory from the free reactants over each saddle, with Eckart's tunnelling. That is in series with their meeting, as hard spheres 5 Å across, and with the products' parting, by detailed balance with such a meeting (or for a single product, with its falling apart at kT/h). They're forward rates, in the limit of high pressure, with any complex in a steady state. An error of 10 kJ/mol changes one eightfold at 300 °C. The shared entropies' error can be tenfold too, and isn't in the spread."}, "known_errors": ["Against measurements on small molecules, ωB97M-V missed three of our five marks. Its reaction enthalpies are off by 7 kJ/mol on average (8%) in 27 cases with no transition metal, which passed, and by 20 (24%) in 14 with one, which missed. Its 16 rates of abstraction are off threefold on average, which passed. Its 12 other rates are off twentyfold, and their changes between like cases by 106%, which missed. The worst are its only two of transition metals: Ti(NMe2)4 with NH3 is ten million times too slow, for no known reason, and Fe(CO)4 with H2, which changes spin, 20,000 times too fast. Its 20 activation energies are off by 7 kJ/mol (42%), which missed. In that order CCSD(T), which lacks that Ti case, is off by 6%, 16%, elevenfold, eightfold and 21%. Four more cases have no calculated rate. Nearly all the rates are of silanes and germanes, and none is of Mo, W, Ru, Rh or Ir, nor of an exchange between centres, a silylation, an addition to an oxo or a transfer of O.", "In 47 random cases with a rate, most of them small, a separate search from other random starts gave one over ten times higher in 1 (2%), by 300,000 times, and over ten times lower in 2.", "DFT refines only the potential's lowest saddle for a stage, unless that fails. "], "molecules": {"MoBr4": {"spin": "triplet", "other_spins_over_it_kJ_mol": {"singlet, as one determinant that mixes spins (⟨S²⟩ is 1.00 in ωB97M-V), so the pure spin's gap can be twice this": {"ωB97M-V": 33.7, "PW6B95-D3(BJ)": 31.6, "PBE0-D3(BJ)": 34.6, "r²SCAN-D4": 41.5}}, "reacting_bonds": ["Mo–Br 2.36 Å, order 1.17"], "charges_e": ["Mo +0.49"], "dipole_D": 0.0, "symmetry_number": 12}, "SiCl2": {"spin": "singlet", "dipole_D": 0.89, "symmetry_number": 2}, "Mo(SiBrCl2)Br3": {"spin": "triplet", "other_spins_over_it_kJ_mol": {"singlet, as one determinant that mixes spins (⟨S²⟩ is 1.00 in ωB97M-V), so the pure spin's gap can be twice this": {"ωB97M-V": 37.3, "PW6B95-D3(BJ)": 31.7, "PBE0-D3(BJ)": 33.9, "r²SCAN-D4": 36.0}}, "reacting_bonds": ["Mo–Si 2.43 Å, order 1.02", "Si–Br 2.20 Å, order 1.18"], "charges_e": ["Mo +0.41", "Si +0.15"], "dipole_D": 2.08, "symmetry_number": 1}}, "the_parted_bond_in_the_product": "Mo–Br 3.79 Å, order 0.06", "reaction_enthalpy_at_298_K_kJ_mol": {"ωB97M-V": -144.4, "PW6B95-D3(BJ)": -145.3, "PBE0-D3(BJ)": -161.3, "r²SCAN-D4": -153.4, "range": "16.9 kJ/mol, 11% of their mean size", "signs": "agree"}, "of_which_zero_point_kJ_mol": 6.1, "reaction_entropy_at_298_K_J_mol_K": -165.3, "ωB97M-V_reaction_free_energy_at_1_bar_kJ_mol": {"100 °C": -81.8, "200 °C": -64.1, "300 °C": -46.4, "400 °C": -28.8}, "paths": [{"whole_spin": "triplet", "tries": 192, "path": "The lowest found. A lower one may exist.", "stages": [{"no_barrier": "On the potential the free reactants can fall together into an intermediate with both the old and the new bonds with no barrier. ωB97X-D3(BJ) single points at 20 places on that approach, from -16 to -133 kJ/mol over those molecules in their lowest spins, show none over 4 kJ/mol, though one between two of them wouldn't show, and that functional and basis tend to bind more than ωB97M-V does."}, {"no_saddle_in_DFT": "The potential has one between an intermediate with both the old and the new bonds and the product. DFT converged no saddle from it.", "electronic_energy_of_the_potentials_saddle_over_the_free_reactants_kJ_mol": {"ωB97M-V": -86.4, "PW6B95-D3(BJ)": -95.4, "PBE0-D3(BJ)": -106.0, "r²SCAN-D4": -98.3, "range": "19.6 kJ/mol, 20% of their mean size", "signs": "agree"}}], "lowest_complexes_found": [{"what": "the reactants' complex", "enthalpy_over_the_free_reactants_at_298_K_kJ_mol": {"ωB97M-V": -31.5, "PW6B95-D3(BJ)": -37.6, "PBE0-D3(BJ)": -40.5, "r²SCAN-D4": -29.6, "range": "10.9 kJ/mol, 31% of their mean size", "signs": "agree"}, "entropy_at_298_K_J_mol_K": -156.4, "parting": ["Mo–Br 2.46 Å, order 0.85"], "forming": ["Mo–Si 3.46 Å, order 0.03", "Si–Br 2.62 Å, order 0.49"], "other_bonds_between_the_two": ["Mo–Cl 2.56 Å, order 0.50"], "charge_on_the_first_reactants_atoms_e": 0.05, "spin_on_them": 1.95}]}], "rates": {"no_saddle": "The methods enter only by the reaction's free energy, so their agreement says nothing of the rate's error.", "°C": [100, 200, 300, 400], "log10_rate_constant_cm3_per_molecule_and_s": {"hard spheres": [-9.6, -9.6, -9.5, -9.5]}, "ωB97M-V_log10_chance_per_collision": [0.0, 0.0, 0.0, 0.0], "ωB97M-V_limited_at_300_°C_by": "the reactants' meeting, so this is only a ceiling, and the need to line up can make the real rate far lower"}, "doubts": ["A single product has to lose its energy in collisions, so at a reactor's low pressure the rate can be far lower, or the product may fall apart in another way."], "notes_on_the_results": {"doubts": ["A stage of the triplet path has no saddle in DFT, and its rate takes that stage to be no bottleneck."]}, "run_times": ["search over shapes, conformers and spins, with the learned potential OrbMol-v2, 3 runs (3 to 8 atoms): 10 to 29 s each on 4 vCPUs (AMD EPYC, Intel Xeon).", "ωB97X-D3(BJ) relaxations and vibrations, and single points in four functionals, in PySCF, 2 runs (5 to 8 atoms): 6,673 to 15,513 s each on 16 vCPUs (AMD EPYC, Intel Xeon).", "ωB97X-D3(BJ) relaxations and vibrations, and single points in four functionals, in PySCF (3 atoms): 74 s on 4 vCPUs (AMD EPYC).", "search for a reaction's path, with the learned potential OrbMol-v2, 2 runs (8 atoms): 134 to 235 s each on 16 vCPUs (AMD EPYC).", "ωB97X-D3(BJ) single points along a path, in PySCF (8 atoms): 2,576 s on 16 vCPUs (Intel Xeon).", "ωB97X-D3(BJ) saddle search and vibrations, and single points in four functionals, in PySCF (8 atoms): 24,338 s on 16 vCPUs (AMD EPYC).", "ωB97X-D3(BJ) relaxation of a complex, its vibrations, and single points in four functionals, in PySCF, 2 runs (8 atoms): 3,202 to 8,246 s each on 16 vCPUs (AMD EPYC, Intel Xeon)."]}